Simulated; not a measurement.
{"formula": "Sc7Pt2Se2", "space_group": "Imm2", "property": "orbital make-up of the electronic states", "method": {"name": "r²SCAN, with Löwdin's projections of the states", "program": "our DFT code", "known_error": "In our tests on 61 crystals, our DFT code and VASP agreed within 0.05 eV on a centre and 1 point on a share nine times in ten, but another choice of orbitals often changes a share by 10 to 60% of itself, and typically moves a centre by 0.1 eV, or by 0.3 for an early metal's d and 0.7 for a metal's p."}, "notes": ["Our DFT code projects the states on free atoms' orbitals, made orthogonal by Löwdin's method, and our own script averages over energy, so counts and shares are approximate.", "A shell's centre is the mean energy of the middle 80% of its filled states, over all its element's atoms, and its marks are the means around their 10% and 90% points. Its count includes its share of the bonds, so a formally empty shell has one too.", "Energies are from the Fermi level, and states are counted down to −12 eV, or −17 for Sc 3d and Se 4p. A shell may have gaps between its marks, so its centre is a mean and needn't be a level. Weight in a distant band can pull a mark far out, and the centre too.", "Densities of states are of both spins, and are converged to about 5%, except beside narrow peaks and in dips. Those at the Fermi level are averaged over about 0.1 eV, so beside a steep edge they take in its tail.", "The rest of the states lies in shells that aren't named, such as most elements' outer s, or in no orbital, as between the atoms. Most metals' empty p shells aren't projected on, so their neighbours' counts and shares take in part of that weight.", "The d shell of Sc is wide enough to take in part of the neighbours' states, so its weight in the filled states and at the Fermi level can be too high.", "These states are calculated without spin–orbit coupling, which would split Pt 5d and Se 4p."], "caution": "The crystal's structure or ground state is in some doubt; see the notes after the results.", "structure": {"cell": {"a": 3.695, "b": 14.064, "c": 8.759}, "sites": [["Sc", "2a", 0, 0, 0], ["Sc", "4d", 0, 0.122, 0.4076], ["Sc", "4d", 0, 0.3185, 0.6233], ["Sc", "4d", 0, 0.3638, 0.2563], ["Pt", "4d", 0, 0.2376, 0.9252], ["Se", "2a", 0, 0, 0.6559], ["Se", "2b", 0, 0.5, 0.7532]], "relaxed_in": "r²SCAN", "starting_structure": "a guess, made by putting other elements into another crystal's structure, and relaxing or resizing it with learned potentials"}, "values": {"filled_shells": {"Sc 3d": {"electrons_per_atom": 1.9, "centre_eV": -1.98, "lower_mark_eV": -5.1, "upper_mark_eV": -0.2}, "Pt 5d": {"electrons_per_atom": 8.9, "centre_eV": -4.0, "lower_mark_eV": -4.6, "upper_mark_eV": -3.5}, "Se 4p": {"electrons_per_atom": 4.8, "centre_eV": -4.92, "lower_mark_eV": -6.1, "upper_mark_eV": -3.3}}, "states_at_the_fermi_level_per_eV_per_atom": 0.72, "mean_states_per_eV_per_atom_in_ranges_from_the_fermi_level": {"−1.5 to 0 eV": 0.66, "−0.3 to 0 eV": 0.66, "0 to 0.3 eV": 0.73, "0 to 1.5 eV": 0.96}, "shares_at_the_fermi_level_percent": {"Sc 3d": 81, "Pt 5d": 3, "Se 4p": 1, "the rest": 15}, "states_at_the_fermi_level_per_eV_per_atom_of_its_element": {"Sc 3d": 0.92, "Pt 5d": 0.12, "Se 4p": 0.031}}, "ground_state": {"method": "r²SCAN", "program": "our DFT code", "energy_above_hull_meV_per_atom": 0, "magnetic_order": "ferromagnetic", "kind_of_order_is_decided_in_this_method": false}, "notes_on_the_results": {"notes": ["Within 1.5 eV of the Fermi level the density of states, per eV and atom and averaged over about 0.1 eV, is highest (1.18) at +1.00 eV. Within 1.5 eV of the Fermi level it is lowest (0.46) at the lower end of that range.", "The remaining notes are on the crystal's structure and ground state.", "The magnetic order is undecided, since the lowest states are too close to rank with confidence. DFT often gives a metal weak moments that the real one lacks, so this one's may not be real."]}, "run_times": {"this_property": ["Our DFT code, r²SCAN single point with density of states, 2 runs (11 atoms, 19×19×19 k-mesh for the density of states, spin-polarised): 9.7 min (10×10×10 k-mesh) and 19 min (16×16×16 k-mesh) on 16 vCPUs (AMD EPYC)."]}}